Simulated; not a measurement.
{"material": "Pnma Ca₂Si(011) on P2₁/m ZrS₃(001)", "family": "junctions of semiconductors and insulators", "design": {"substrate": "ZrS3", "film": "Ca2Si", "fit": 1}, "method": "One abrupt interface between two stoichiometric slabs in vacuum, at 0 K, with the film strained to the substrate. Indices are on the axes of each space group's standard setting. Each crystal was relaxed beforehand in r²SCAN+rVV10 in VASP. The learned potential PET-MAD ranked its faces and endings, and with D3 chose the arrangement, and but for magnetic metals and some other magnets set the film's thinning and inner displacements and each slab's far face, which DFT holds as they are. r²SCAN+rVV10 in our DFT code (PAW, 480 eV, dipole correction) relaxed up to 6 Å on each side of the interface, and the same atoms of each slab alone, for up to three pairs of endings. The values are those of the pair with the highest work of separation less the cost of its two cuts, which is the potential's less what the bare slabs gain in DFT. Band edges are those of the unstrained bulk crystals in HSE06, plus any spin–orbit shift from r²SCAN in VASP, lined up by the atoms' potentials in each slab's middle, and followed to the interface along any field there.", "check_against_measurements": {"summary": "The valence offsets were compared with published measurements on 103 pairs, whatever face was measured, and the conduction offsets on 40, many of them derived from measured gaps. They were 0.91 and 0.93 eV off (root mean square). Half of the valence offsets were within 0.38 eV, but 19 missed by over 1 eV, and the worst by 3.9 eV. Sorted afterwards, those with a face that is said to be made neutral by a partly filled plane, or with a warning of a field, did no better than predicting no change, and those with a gap of over 6 eV were about 1.2 eV off. The work and the dipole are unchecked. About a fifth of the library was added after this comparison: most of its magnets, ordered alloys and semimetals, every crystal of over 24 atoms, and those with Pr, Nd or a noble gas.", "properties": {"valence offset": {"bar": "missed, with a mean error in a change of 0.92 eV, against a bar of 0.35 and 1.76 for predicting no change", "least_change_taken_as_resolved": "0.95 eV"}, "conduction offset": {"bar": "missed, with a mean error in a change of 0.70 eV, against a bar of 0.35 and 1.42 for predicting no change", "least_change_taken_as_resolved": "0.95 eV"}}}, "warnings": ["Nothing tests how far the two crystals would react in time, or whether this interface could be grown. Other faces, endings or oxygen contents can give very different values."], "caution": "Some of these results are doubtful; see the notes after them.", "substrate": {"formula": "ZrS3", "space_group": "P2_1/m", "lattice_lengths_A": [5.143, 3.637, 9.022], "face": "(001)", "cells_in_the_ending": 1, "outer_planes_before_relaxing": "S₂, Zr at 1.6 Å, S at 2.5 Å", "on_the_relaxed_bare_face": "each element's outermost atom lies at a depth of 0.0 Å for S and 1.6 Å for Zr", "hse06_gap_eV": 1.97, "r2scan_rvv10_gap_without_spin_orbit_coupling_eV": 1.43, "spin_orbit_coupling_included": true, "bare_ionisation_energy_eV": 6.61, "bare_electron_affinity_eV": 4.64}, "film": {"formula": "Ca2Si", "space_group": "Pnma", "lattice_lengths_A": [7.59, 4.809, 8.998], "face": "(011)", "cells_in_the_ending": 1, "outer_planes_before_relaxing": "Ca₂, Ca₂Si₂ at 1.1 Å, Ca₂Si₂ at 2.5 Å", "on_the_relaxed_bare_face": "each element's outermost atom lies at a depth of 0.0 Å for Ca and 1.0 Å for Si", "note": "The lattice lengths are the unstrained crystal's, and the bare levels the strained film's.", "hse06_gap_eV": 0.68, "r2scan_rvv10_gap_without_spin_orbit_coupling_eV": 0.5, "spin_orbit_coupling_included": false, "bare_ionisation_energy_eV": 2.45, "bare_electron_affinity_eV": 1.77}, "fit": "1 cell of Ca₂Si(011) on 4 of ZrS₃(001), with [100] along [010], in 74.8 Å² and 168 atoms; the film is strained by +0.8% and −4.2% in the plane and +1.0% along its normal", "values": {"valence_offset_eV": 1.52, "conduction_offset_eV": 0.24, "work_of_separation_J_per_m2": 1.62, "shortest_distance_across_A": 2.66, "interface_dipole_eV": -2.64, "alignment": "staggered (type II), with the lower conduction edge in ZrS₃ and the higher valence edge in Ca₂Si"}, "standard_errors": {}, "definitions": {"valence_offset_eV": "The film's valence edge less the substrate's.", "conduction_offset_eV": "The film's conduction edge less the substrate's.", "work_of_separation_J_per_m2": "The energy to part the interface into two relaxed slabs, with the film still strained.", "shortest_distance_across_A": "The shortest distance between an atom of the substrate and one of the film.", "interface_dipole_eV": "How far joining raises the film's levels against the substrate's, from where a common vacuum level puts them."}, "search": ["the learned potential PET-MAD, with D3's dispersion, relaxed 32 placings, and has a work of separation of 1.61 J/m² for this one", "ZrS₃ ends, before relaxing and in one cell of its face, in S₂, Zr at 1.6 Å, S at 2.5 Å", "Ca₂Si ends, before relaxing and in one cell of its face, in Ca₂, Ca₂Si₂ at 1.1 Å, Ca₂Si₂ at 2.5 Å"], "other_endings": [], "bonding": "shortest distance across 2.66 Å (Ca–S, the film's atom first); contacts within 1.17 times their covalent radii and 0.7 Å of both atoms' shortest: Ca–S 20.1 per nm² at 2.66–3.23 Å", "structure": {"cell_A": [[7.273, 0.0, 0.0], [0.0, 10.286, 0.0], [0.0, 0.0, 64.0]], "symbols": "S S Zr S S Zr S S S S Zr S S Zr S S S S Zr S S Zr S S S S Zr S S Zr S S S S Zr S S Zr S S S S Zr S S Zr S S S S Zr S S Zr S S S S Zr S S Zr S S S S Zr S S Zr S S S S Zr S S Zr S S S S Zr S S Zr S S S S Zr S S Zr S S Ca Ca Ca Ca Si Si Si Si Ca Ca Ca Ca Ca Ca Ca Ca Si Si Si Si Ca Ca Ca Ca Ca Ca Ca Ca Si Si Si Si Ca Ca Ca Ca Ca Ca Ca Ca Si Si Si Si Ca Ca Ca Ca Ca Ca Ca Ca Si Si Si Si Ca Ca Ca Ca Ca Ca Ca Ca Si Si Si Si Ca Ca Ca Ca", "substrate_atoms": 96, "positions_from_the_learned_potential_A": [[0.91, 5.06, 6.64], [0.9, 1.98, 6.64], [2.73, 0.95, 8.21], [2.73, 3.52, 9.13], [0.91, 0.94, 10.08], [0.91, 3.52, 10.99], [2.73, 2.47, 12.55], [2.73, 4.54, 12.57], [0.91, 1.09, 15.59], [0.91, 3.15, 15.61], [2.73, 2.11, 17.17], [2.73, 4.68, 18.06], [0.91, 2.11, 19.04], [0.91, 4.68, 19.93], [2.73, 3.64, 21.49], [2.73, 0.56, 21.51], [0.91, 2.25, 24.53], [0.91, 4.31, 24.55], [2.73, 3.27, 26.11], [2.76, 0.68, 27.08], [0.92, 3.27, 27.95], [0.9, 0.71, 28.86], [2.63, 4.7, 30.38], [2.6, 1.8, 30.5], [0.91, 10.2, 6.64], [0.9, 7.12, 6.64], [2.73, 6.09, 8.21], [2.73, 8.66, 9.13], [0.91, 6.08, 10.08], [0.91, 8.66, 10.99], [2.73, 7.62, 12.55], [2.73, 9.68, 12.57], [0.91, 6.23, 15.59], [0.91, 8.29, 15.61], [2.73, 7.25, 17.17], [2.73, 9.82, 18.06], [0.91, 7.25, 19.04], [0.91, 9.82, 19.93], [2.73, 8.78, 21.49], [2.73, 5.7, 21.51], [0.91, 7.39, 24.53], [0.91, 9.46, 24.55], [2.73, 8.42, 26.11], [2.77, 5.87, 27.07], [0.9, 8.41, 27.94], [0.92, 5.85, 28.87], [2.72, 9.57, 30.48], [2.75, 7.33, 30.41], [4.55, 5.06, 6.64], [4.54, 1.98, 6.64], [6.36, 0.95, 8.21], [6.36, 3.52, 9.13], [4.54, 0.94, 10.08], [4.55, 3.52, 10.99], [6.36, 2.47, 12.55], [6.36, 4.54, 12.57], [4.55, 1.09, 15.59], [4.55, 3.15, 15.61], [6.36, 2.11, 17.17], [6.36, 4.68, 18.06], [4.55, 2.11, 19.04], [4.55, 4.68, 19.93], [6.36, 3.64, 21.49], [6.36, 0.56, 21.51], [4.55, 2.25, 24.53], [4.55, 4.31, 24.55], [6.36, 3.27, 26.11], [6.33, 0.73, 27.07], [4.52, 3.28, 27.99], [4.55, 0.71, 28.99], [6.39, 4.42, 30.49], [6.36, 2.17, 30.43], [4.55, 10.2, 6.64], [4.54, 7.12, 6.64], [6.36, 6.09, 8.21], [6.36, 8.66, 9.13], [4.54, 6.08, 10.08], [4.55, 8.66, 10.99], [6.36, 7.62, 12.55], [6.36, 9.68, 12.57], [4.55, 6.23, 15.59], [4.55, 8.29, 15.61], [6.36, 7.25, 17.17], [6.36, 9.82, 18.06], [4.55, 7.25, 19.04], [4.55, 9.82, 19.93], [6.36, 8.78, 21.49], [6.36, 5.7, 21.51], [4.55, 7.39, 24.53], [4.55, 9.46, 24.55], [6.36, 8.42, 26.11], [6.34, 5.83, 27.08], [4.58, 8.42, 27.99], [4.56, 5.85, 28.99], [6.47, 9.83, 30.37], [6.52, 6.93, 30.52], [2.26, 2.22, 57.36], [7.02, 7.36, 57.36], [4.16, 9.68, 56.57], [5.13, 4.53, 56.57], [0.89, 4.68, 56.36], [1.13, 9.82, 56.36], [4.41, 1.99, 55.16], [4.88, 7.13, 55.16], [1.97, 7.2, 55.11], [0.05, 2.06, 55.11], [2.83, 4.09, 53.89], [6.47, 9.23, 53.89], [2.68, 0.13, 53.43], [6.62, 5.27, 53.43], [4.0, 7.3, 52.27], [5.29, 2.16, 52.27], [1.03, 2.38, 52.16], [1.0, 7.52, 52.16], [4.63, 9.89, 50.9], [4.66, 4.75, 50.89], [1.65, 4.96, 50.78], [0.37, 10.1, 50.78], [2.96, 1.89, 49.67], [6.34, 7.03, 49.67], [2.7, 8.09, 49.09], [6.59, 2.95, 49.1], [4.0, 5.02, 47.99], [5.29, 10.16, 47.99], [1.03, 0.09, 47.88], [1.0, 5.23, 47.88], [4.63, 7.6, 46.61], [4.66, 2.46, 46.61], [1.65, 2.68, 46.5], [0.37, 7.82, 46.5], [2.96, 9.89, 45.39], [6.34, 4.74, 45.39], [2.7, 5.8, 44.81], [6.59, 0.66, 44.81], [4.0, 2.73, 43.71], [5.29, 7.88, 43.71], [1.03, 8.09, 43.59], [1.0, 2.95, 43.59], [4.63, 5.32, 42.33], [4.66, 0.17, 42.33], [1.65, 0.39, 42.21], [0.37, 5.53, 42.21], [2.96, 7.6, 41.11], [6.34, 2.46, 41.11], [2.7, 3.52, 40.53], [6.59, 8.66, 40.53], [4.0, 0.45, 39.42], [5.29, 5.59, 39.43], [1.03, 5.81, 39.31], [1.0, 0.66, 39.31], [4.63, 3.03, 38.05], [4.66, 8.18, 38.04], [1.56, 8.45, 37.93], [0.46, 3.3, 37.92], [3.06, 5.34, 37.01], [6.24, 0.21, 37.02], [2.89, 1.49, 35.93], [6.42, 6.62, 35.96], [3.36, 8.39, 35.04], [6.01, 3.25, 34.94], [1.67, 4.02, 34.72], [0.42, 9.15, 34.78], [5.44, 0.21, 34.21], [3.89, 5.42, 34.19], [1.24, 6.02, 32.46], [0.68, 0.76, 32.41], [4.22, 3.32, 31.99], [4.86, 8.43, 31.97]], "relaxed_positions_A": [[0.91, 5.06, 6.64], [0.9, 1.98, 6.64], [2.73, 0.95, 8.21], [2.73, 3.52, 9.13], [0.91, 0.94, 10.08], [0.91, 3.52, 10.99], [2.73, 2.47, 12.55], [2.73, 4.54, 12.57], [0.91, 1.09, 15.59], [0.91, 3.15, 15.61], [2.73, 2.11, 17.17], [2.73, 4.68, 18.06], [0.91, 2.11, 19.04], [0.91, 4.68, 19.93], [2.73, 3.64, 21.49], [2.73, 0.56, 21.51], [0.91, 2.25, 24.53], [0.91, 4.31, 24.55], [2.73, 3.27, 26.11], [2.75, 0.69, 27.06], [0.92, 3.28, 27.94], [0.9, 0.71, 28.87], [2.65, 4.69, 30.37], [2.61, 1.82, 30.48], [0.91, 10.2, 6.64], [0.9, 7.12, 6.64], [2.73, 6.09, 8.21], [2.73, 8.66, 9.13], [0.91, 6.08, 10.08], [0.91, 8.66, 10.99], [2.73, 7.62, 12.55], [2.73, 9.68, 12.57], [0.91, 6.23, 15.59], [0.91, 8.29, 15.61], [2.73, 7.25, 17.17], [2.73, 9.82, 18.06], [0.91, 7.25, 19.04], [0.91, 9.82, 19.93], [2.73, 8.78, 21.49], [2.73, 5.7, 21.51], [0.91, 7.39, 24.53], [0.91, 9.46, 24.55], [2.73, 8.42, 26.11], [2.76, 5.86, 27.05], [0.9, 8.42, 27.94], [0.92, 5.85, 28.88], [2.71, 9.6, 30.43], [2.75, 7.31, 30.37], [4.55, 5.06, 6.64], [4.54, 1.98, 6.64], [6.36, 0.95, 8.21], [6.36, 3.52, 9.13], [4.54, 0.94, 10.08], [4.55, 3.52, 10.99], [6.36, 2.47, 12.55], [6.36, 4.54, 12.57], [4.55, 1.09, 15.59], [4.55, 3.15, 15.61], [6.36, 2.11, 17.17], [6.36, 4.68, 18.06], [4.55, 2.11, 19.04], [4.55, 4.68, 19.93], [6.36, 3.64, 21.49], [6.36, 0.56, 21.51], [4.55, 2.25, 24.53], [4.55, 4.31, 24.55], [6.36, 3.27, 26.11], [6.33, 0.72, 27.05], [4.52, 3.28, 27.98], [4.55, 0.72, 29.0], [6.38, 4.45, 30.43], [6.35, 2.16, 30.37], [4.55, 10.2, 6.64], [4.54, 7.12, 6.64], [6.36, 6.09, 8.21], [6.36, 8.66, 9.13], [4.54, 6.08, 10.08], [4.55, 8.66, 10.99], [6.36, 7.62, 12.55], [6.36, 9.68, 12.57], [4.55, 6.23, 15.59], [4.55, 8.29, 15.61], [6.36, 7.25, 17.17], [6.36, 9.82, 18.06], [4.55, 7.25, 19.04], [4.55, 9.82, 19.93], [6.36, 8.78, 21.49], [6.36, 5.7, 21.51], [4.55, 7.39, 24.53], [4.55, 9.46, 24.55], [6.36, 8.42, 26.11], [6.35, 5.84, 27.06], [4.57, 8.42, 27.98], [4.55, 5.86, 29.0], [6.44, 9.83, 30.36], [6.49, 6.95, 30.5], [2.26, 2.17, 57.38], [7.02, 7.31, 57.38], [4.16, 9.63, 56.58], [5.13, 4.48, 56.58], [0.89, 4.63, 56.38], [1.13, 9.77, 56.38], [4.41, 1.94, 55.18], [4.88, 7.08, 55.18], [1.97, 7.15, 55.13], [0.05, 2.01, 55.12], [2.83, 4.04, 53.91], [6.47, 9.18, 53.91], [2.67, 0.08, 53.45], [6.62, 5.22, 53.45], [4.0, 7.25, 52.29], [5.29, 2.11, 52.29], [1.02, 2.33, 52.18], [1.0, 7.47, 52.18], [4.63, 9.84, 50.91], [4.66, 4.69, 50.91], [1.65, 4.91, 50.8], [0.37, 10.05, 50.8], [2.95, 1.84, 49.69], [6.34, 6.98, 49.69], [2.7, 8.04, 49.11], [6.59, 2.9, 49.11], [4.0, 4.96, 48.01], [5.29, 10.11, 48.01], [1.02, 0.04, 47.89], [1.0, 5.18, 47.89], [4.63, 7.55, 46.63], [4.66, 2.41, 46.63], [1.65, 2.63, 46.51], [0.37, 7.77, 46.51], [2.95, 9.84, 45.41], [6.34, 4.69, 45.41], [2.7, 5.75, 44.83], [6.59, 0.61, 44.83], [4.0, 2.68, 43.72], [5.29, 7.82, 43.73], [1.02, 8.04, 43.61], [1.0, 2.9, 43.61], [4.63, 5.27, 42.35], [4.66, 0.12, 42.34], [1.65, 0.34, 42.23], [0.37, 5.48, 42.23], [2.95, 7.55, 41.12], [6.34, 2.41, 41.12], [2.7, 3.47, 40.55], [6.59, 8.61, 40.55], [4.0, 0.39, 39.44], [5.29, 5.54, 39.44], [1.02, 5.76, 39.33], [1.0, 0.61, 39.33], [4.63, 2.98, 38.06], [4.66, 8.12, 38.06], [1.55, 8.41, 37.94], [0.47, 3.26, 37.94], [3.06, 5.32, 37.04], [6.24, 0.18, 37.04], [2.84, 1.45, 35.9], [6.46, 6.59, 35.93], [3.38, 8.32, 35.08], [5.93, 3.18, 35.02], [1.54, 4.06, 34.75], [0.49, 9.18, 34.76], [5.46, 0.13, 34.21], [3.82, 5.31, 34.2], [1.26, 6.01, 32.48], [0.67, 0.8, 32.43], [4.27, 3.31, 31.98], [4.83, 8.45, 31.97]], "largest_force_eV_per_A": 0.024}, "notes_on_the_results": {"warnings": ["The joined cell has rearranged, moving an atom of Ca in Ca₂Si by 1.7 Å, and another search could end elsewhere."]}, "run_times": ["structure search with the learned potential PET-MAD and D3 (168 atoms): 292 s on 16 vCPUs (Intel Xeon).", "r²SCAN+rVV10 potentials and edges of a bulk crystal in our DFT code, 2 runs (8 to 12 atoms): 7 to 8 s each on 16 vCPUs (AMD EPYC).", "HSE06 band edges of a bulk crystal in our DFT code, 2 runs (8 to 12 atoms): 9 to 19 s each on 16 vCPUs (AMD EPYC, Intel Xeon).", "r²SCAN+rVV10 relaxation of a slab in our DFT code, 3 runs (72 to 168 atoms): 40 to 342 s each on 16 vCPUs (AMD EPYC).", "r²SCAN+rVV10 single point of a slab in our DFT code, 3 runs (72 to 168 atoms): 26 to 211 s each on 16 vCPUs (AMD EPYC)."]}